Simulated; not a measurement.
{"material": "Fm-3m Au(111) on I4/mmm Sr₄As₂O(001)", "family": "metals on semiconductors and insulators", "design": {"substrate": "Sr4As2O", "film": "Au", "fit": 1}, "method": "One abrupt interface between two stoichiometric slabs in vacuum, at 0 K, with the film strained to the substrate. Indices are on the axes of each space group's standard setting. Each crystal was relaxed beforehand in r²SCAN+rVV10 in VASP. The learned potential PET-MAD ranked its faces and endings, and with D3 chose the arrangement, and but for magnetic metals and some other magnets set the film's thinning and inner displacements and each slab's far face, which DFT holds as they are. r²SCAN+rVV10 in our DFT code (PAW, 480 eV, dipole correction) relaxed up to 6 Å on each side of the interface, and the same atoms of each slab alone, for up to three pairs of endings. The values are those of the pair with the highest work of separation less the cost of its two cuts, which is the potential's less what the bare slabs gain in DFT. Band edges are those of the unstrained bulk crystals in HSE06, plus any spin–orbit shift from r²SCAN in VASP, lined up by the atoms' potentials in each slab's middle, and followed to the interface along any field there.", "check_against_measurements": {"summary": "The barriers were compared with published measurements on 249 pairs, whatever face was measured and with a pair's two barriers related by its measured gap, and were 0.45 eV off for electrons and 0.53 for holes (root mean square), with the largest misses on wide gaps. Their differences between two substrates under one metal beat predicting none, though for electrons only narrowly without the gaps of over 5 eV, but those between two metals on one substrate didn't: they were 0.44 eV off against 0.38, though 70% of those measured at 0.2 eV or more had the right sign. The works were compared with those of 62 pairs, mostly from liquid drops on ceramics or glass and then raised by 28% (the median by which the solid metals' calculated surface energies exceed their liquids' measured surface tensions), and were 0.76 J/m² too high on average, most of all on nitrides, SiC and diamond, and their differences were worse than predicting none (1.04 against 0.54 J/m²). The dipole is unchecked. Where two metals' barriers were calculated to differ by 0.65 eV or more, the measured difference was typically a third of that, so a ranking of metals is the calculation's, and may not hold in real contacts. The 25 electron barriers that were calculated at 0.6 eV or less, with 1.5 eV or more for holes, were 0.5 eV too low on average. About a fifth of the library was added after this comparison: most of its magnets, ordered alloys and semimetals, every crystal of over 24 atoms, and those with Pr, Nd or a noble gas. Eleven electron barriers with those metals, seven of them Cr's, were then 0.77 eV off, or 0.43 without Cr on BN, which was 2.2 eV too low. Three more were stopped unfinished.", "properties": {"electron barrier": {"bar": "missed, with an error in a change of substrate of 0.63 eV, against a bar of 0.40 and 1.31 for predicting no change", "least_change_taken_as_resolved": "0.65 eV"}, "hole barrier": {"bar": "missed, with an error in a change of substrate of 0.80 eV, against a bar of 0.40 and 1.71 for predicting no change", "least_change_taken_as_resolved": "0.8 eV"}}, "failed": {"a barrier's change between two metals on one substrate": "an error of 0.44 eV, against a bar of 0.40 and 0.38 for predicting no change", "work of separation": "an error in a change of 1.04 J/m², against a bar of 0.45 and 0.54 for predicting no change"}}, "warnings": ["Nothing tests how far the two crystals would react in time, or whether this interface could be grown. Other faces, endings or oxygen contents can give very different values."], "caution": "Some of these results are doubtful; see the notes after them.", "substrate": {"formula": "Sr4As2O", "space_group": "I4/mmm", "lattice_lengths_A": [4.839, 4.839, 16.302], "face": "(001)", "cells_in_the_ending": 1, "outer_planes_before_relaxing": "Sr, As at 0.6 Å, Sr₂O at 2.8 Å", "on_the_relaxed_bare_face": "each element's outermost atom lies at a depth of 0.0 Å for Sr, 0.5 Å for As and 2.6 Å for O", "hse06_gap_eV": 1.75, "r2scan_rvv10_gap_without_spin_orbit_coupling_eV": 1.52, "spin_orbit_coupling_included": true, "bare_ionisation_energy_eV": 3.72, "bare_electron_affinity_eV": 1.97}, "film": {"formula": "Au", "space_group": "Fm-3m", "lattice_lengths_A": [4.112, 4.112, 4.112], "face": "(111)", "cells_in_the_ending": 1, "outer_planes_before_relaxing": "Au, Au at 2.4 Å", "note": "The lattice lengths are the unstrained crystal's, and the bare levels the strained film's.", "bare_work_function_eV": 5.35}, "fit": "10 cells of Au(111) on 3 of Sr₄As₂O(001), with [1-21] along [010], in 70.2 Å² and 113 atoms; the film is strained by −0.1% and −3.9% in the plane and +2.7% along its normal", "values": {"electron_barrier_eV": 0.85, "hole_barrier_eV": 0.9, "work_of_separation_J_per_m2": 1.35, "shortest_distance_across_A": 2.58, "interface_dipole_eV": 2.53}, "standard_errors": {}, "definitions": {"electron_barrier_eV": "The substrate's conduction edge less the Fermi level.", "hole_barrier_eV": "The Fermi level less the substrate's valence edge.", "work_of_separation_J_per_m2": "The energy to part the interface into two relaxed slabs, with the film still strained.", "shortest_distance_across_A": "The shortest distance between an atom of the substrate and one of the film.", "interface_dipole_eV": "How far joining raises the film's levels against the substrate's, from where a common vacuum level puts them."}, "search": ["the learned potential PET-MAD, with D3's dispersion, relaxed 32 placings, and has a work of separation of 1.26 J/m² for this one", "Sr₄As₂O ends, before relaxing and in one cell of its face, in Sr, As at 0.6 Å, Sr₂O at 2.8 Å"], "other_endings": [], "bonding": "shortest distance across 2.58 Å (Au–As, the film's atom first); contacts within 1.17 times their covalent radii and 0.7 Å of both atoms' shortest: Au–As 4.3 per nm² at 2.58–2.59 Å, Au–Sr 12.8 per nm² at 2.93–3.60 Å", "structure": {"cell_A": [[4.839, 0.0, 0.0], [0.0, 14.517, 0.0], [0.0, 0.0, 48.0]], "symbols": "Sr As Sr Sr O As Sr Sr As Sr Sr O As Sr Sr As Sr Sr O As Sr Sr As Sr Sr O As Sr Sr As Sr Sr O As Sr Sr As Sr Sr O As Sr Sr As Sr Sr O As Sr Sr As Sr Sr O As Sr Sr As Sr Sr O As Sr Au Au Au Au Au Au Au Au Au Au Au Au Au Au Au Au Au Au Au Au Au Au Au Au Au Au Au Au Au Au Au Au Au Au Au Au Au Au Au Au Au Au Au Au Au Au Au Au Au Au", "substrate_atoms": 63, "positions_from_the_learned_potential_A": [[0.0, 0.01, 6.77], [2.42, 2.41, 7.3], [2.42, 14.52, 9.5], [4.84, 2.42, 9.5], [4.84, 14.52, 9.37], [2.42, 2.42, 11.76], [4.84, 4.84, 12.37], [2.42, 2.42, 14.87], [0.0, 0.0, 15.48], [0.0, 2.42, 17.69], [2.42, 0.0, 17.69], [2.42, 2.42, 17.69], [0.0, 0.0, 19.91], [2.42, 2.42, 20.52], [0.0, 0.0, 23.02], [2.42, 2.42, 23.63], [2.42, 14.51, 25.77], [4.84, 2.43, 25.79], [0.0, 14.51, 25.71], [2.42, 2.4, 27.98], [4.84, 4.78, 28.8], [0.0, 4.85, 6.77], [2.42, 7.25, 7.3], [2.42, 4.84, 9.5], [4.84, 7.26, 9.5], [4.84, 4.84, 9.37], [2.42, 7.26, 11.76], [4.84, 9.68, 12.37], [2.42, 7.26, 14.87], [0.0, 4.84, 15.48], [0.0, 7.26, 17.69], [2.42, 4.84, 17.69], [2.42, 7.26, 17.69], [0.0, 4.84, 19.91], [2.42, 7.26, 20.52], [0.0, 4.84, 23.02], [2.42, 7.26, 23.63], [2.42, 4.85, 25.85], [4.84, 7.26, 25.84], [0.0, 4.83, 25.67], [2.43, 7.25, 28.01], [4.83, 9.72, 28.79], [0.0, 9.68, 6.77], [2.42, 12.09, 7.3], [2.42, 9.68, 9.5], [4.84, 12.1, 9.5], [4.84, 9.68, 9.37], [2.42, 12.1, 11.76], [4.84, 14.52, 12.37], [2.42, 12.1, 14.87], [0.0, 9.68, 15.48], [0.0, 12.1, 17.69], [2.42, 9.68, 17.69], [2.42, 12.1, 17.69], [0.0, 9.68, 19.91], [2.42, 12.1, 20.52], [0.0, 9.68, 23.02], [2.42, 12.1, 23.63], [2.42, 9.67, 25.85], [4.84, 12.09, 25.8], [0.0, 9.68, 25.68], [2.42, 12.12, 27.98], [0.03, 0.01, 28.58], [4.43, 13.06, 41.23], [2.81, 13.06, 38.73], [3.62, 14.51, 36.28], [4.39, 13.11, 33.93], [2.41, 12.94, 30.42], [4.43, 1.44, 41.23], [2.81, 1.44, 38.73], [3.62, 2.9, 36.28], [4.39, 1.4, 33.93], [2.41, 1.57, 30.42], [2.01, 14.51, 41.23], [0.39, 14.51, 38.73], [1.2, 1.45, 36.28], [2.1, 14.51, 32.85], [4.59, 14.51, 31.49], [4.43, 4.35, 41.23], [2.81, 4.35, 38.73], [3.62, 5.8, 36.28], [4.35, 4.3, 33.88], [2.53, 4.38, 31.37], [2.01, 2.89, 41.23], [0.39, 2.89, 38.73], [1.2, 4.35, 36.28], [1.95, 2.8, 33.77], [0.08, 2.86, 31.43], [4.43, 7.25, 41.23], [2.81, 7.25, 38.73], [3.62, 8.71, 36.28], [4.32, 7.26, 33.93], [2.54, 7.26, 30.57], [2.01, 5.8, 41.23], [0.39, 5.8, 38.73], [1.2, 7.25, 36.28], [1.94, 5.8, 33.81], [0.12, 5.87, 31.57], [4.43, 10.15, 41.23], [2.81, 10.15, 38.73], [3.62, 11.61, 36.28], [4.35, 10.22, 33.88], [2.53, 10.14, 31.37], [2.01, 8.7, 41.23], [0.39, 8.7, 38.73], [1.2, 10.16, 36.28], [1.94, 8.71, 33.81], [0.12, 8.65, 31.57], [2.01, 11.6, 41.23], [0.39, 11.6, 38.73], [1.2, 13.06, 36.28], [1.95, 11.72, 33.77], [0.08, 11.65, 31.43]], "relaxed_positions_A": [[0.0, 0.01, 6.77], [2.42, 2.41, 7.3], [2.42, 14.52, 9.5], [4.84, 2.42, 9.5], [4.84, 14.52, 9.37], [2.42, 2.42, 11.76], [4.84, 4.84, 12.37], [2.42, 2.42, 14.87], [0.0, 0.0, 15.48], [0.0, 2.42, 17.69], [2.42, 0.0, 17.69], [2.42, 2.42, 17.69], [0.0, 0.0, 19.91], [2.42, 2.42, 20.52], [0.0, 0.0, 23.02], [2.42, 2.42, 23.63], [2.42, 14.52, 25.76], [4.84, 2.43, 25.78], [0.0, 14.52, 25.72], [2.42, 2.4, 28.0], [4.84, 4.79, 28.76], [0.0, 4.85, 6.77], [2.42, 7.25, 7.3], [2.42, 4.84, 9.5], [4.84, 7.26, 9.5], [4.84, 4.84, 9.37], [2.42, 7.26, 11.76], [4.84, 9.68, 12.37], [2.42, 7.26, 14.87], [0.0, 4.84, 15.48], [0.0, 7.26, 17.69], [2.42, 4.84, 17.69], [2.42, 7.26, 17.69], [0.0, 4.84, 19.91], [2.42, 7.26, 20.52], [0.0, 4.84, 23.02], [2.42, 7.26, 23.63], [2.42, 4.85, 25.83], [4.84, 7.26, 25.83], [0.0, 4.83, 25.68], [2.43, 7.26, 28.0], [4.84, 9.72, 28.76], [0.0, 9.68, 6.77], [2.42, 12.09, 7.3], [2.42, 9.68, 9.5], [4.84, 12.1, 9.5], [4.84, 9.68, 9.37], [2.42, 12.1, 11.76], [4.84, 14.52, 12.37], [2.42, 12.1, 14.87], [0.0, 9.68, 15.48], [0.0, 12.1, 17.69], [2.42, 9.68, 17.69], [2.42, 12.1, 17.69], [0.0, 9.68, 19.91], [2.42, 12.1, 20.52], [0.0, 9.68, 23.02], [2.42, 12.1, 23.63], [2.42, 9.67, 25.83], [4.84, 12.09, 25.79], [0.0, 9.68, 25.68], [2.42, 12.12, 28.0], [0.03, 0.0, 28.55], [4.43, 13.06, 41.17], [2.81, 13.06, 38.66], [3.62, 14.51, 36.22], [4.39, 13.11, 33.89], [2.4, 12.96, 30.45], [4.43, 1.44, 41.17], [2.81, 1.44, 38.66], [3.62, 2.9, 36.22], [4.39, 1.4, 33.89], [2.4, 1.56, 30.45], [2.01, 14.51, 41.17], [0.39, 14.51, 38.66], [1.2, 1.45, 36.22], [2.08, 14.52, 32.86], [4.58, 14.52, 31.47], [4.43, 4.35, 41.17], [2.81, 4.35, 38.66], [3.62, 5.8, 36.22], [4.34, 4.29, 33.85], [2.51, 4.39, 31.32], [2.01, 2.9, 41.17], [0.39, 2.9, 38.66], [1.2, 4.35, 36.22], [1.95, 2.8, 33.75], [0.07, 2.88, 31.41], [4.43, 7.25, 41.17], [2.81, 7.25, 38.66], [3.62, 8.71, 36.22], [4.33, 7.26, 33.91], [2.52, 7.26, 30.58], [2.01, 5.8, 41.17], [0.39, 5.8, 38.66], [1.2, 7.26, 36.22], [1.95, 5.8, 33.78], [0.1, 5.86, 31.56], [4.43, 10.15, 41.17], [2.81, 10.15, 38.66], [3.62, 11.61, 36.22], [4.34, 10.23, 33.85], [2.51, 10.12, 31.32], [2.01, 8.7, 41.17], [0.39, 8.7, 38.66], [1.2, 10.16, 36.22], [1.95, 8.71, 33.78], [0.1, 8.66, 31.56], [2.01, 11.61, 41.17], [0.39, 11.61, 38.66], [1.2, 13.06, 36.22], [1.95, 11.72, 33.75], [0.07, 11.64, 31.4]], "largest_force_eV_per_A": 0.04}, "notes_on_the_results": {"known_limit": "Against measurements of liquid metals on crystals with a gap, this method's works of separation did worse than predicting no change. They are those of ideal, clean faces, and can be many times the measured ones, above all on diamond, SiC and nitrides. Our DFT code often warns that a k-mesh, which is shifted off Γ, lacks the crystal's symmetry. For 107 bulk crystals with that warning, the HSE06 gaps were within 0.1 eV of VASP's. Its effect on the slabs is untested. "}, "run_times": ["structure search with the learned potential PET-MAD and D3 (113 atoms): 137 s on 16 vCPUs (AMD EPYC).", "r²SCAN+rVV10 potentials and edges of a bulk crystal in our DFT code (7 atoms): 9 s on 16 vCPUs (Intel Xeon).", "HSE06 band edges of a bulk crystal in our DFT code (7 atoms): 8 s on 16 vCPUs (AMD EPYC).", "r²SCAN+rVV10 relaxation of a slab in our DFT code, 3 runs (50 to 113 atoms): 123 to 834 s each on 16 vCPUs (AMD EPYC, Intel Xeon).", "r²SCAN+rVV10 single point of a slab in our DFT code, 3 runs (50 to 113 atoms): 73 to 556 s each on 16 vCPUs (AMD EPYC, Intel Xeon)."]}